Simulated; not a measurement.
{"material": "Cmcm BaPd(010) on Pnma TlF₃(010)", "family": "metals on semiconductors and insulators", "design": {"substrate": "TlF3", "film": "BaPd", "fit": 1}, "method": "Our DFT code. r²SCAN+rVV10 with PAW at 480 eV and a dipole correction, on two stoichiometric slabs that meet at one interface, in vacuum. A metal's slab is about 12 Å thick, and another's about 18 to 22 Å, or less in the densest crystals. The learned potential PET-MAD, with D3, thins the strained film, relaxes each slab's far face, and searches the placings of a few stored endings. It moves a magnetic metal, and some other magnets, only as a whole, and those thin as a usual metal does. For up to three pairs of endings, DFT then relaxes up to 6 Å on each side of the interface, with the rest of the film rigid, and the same atoms of each slab alone. The values are those of the pair with the highest work of separation less the cost of its two cuts, which is the potential's less what the bare slabs gain in DFT. Band edges are the unstrained bulk crystals' in HSE06, plus spin–orbit shifts from r²SCAN in VASP where an element is as heavy as Cu (in a magnet, only with Se, Br, Te or I). They are lined up by the atoms' potentials in each slab's middle, and followed to the interface along any field there. Where a metal's carriers enter r²SCAN's own bands, they are read just behind the relaxed atoms. The crystals were relaxed once beforehand in VASP's r²SCAN+rVV10, and PET-MAD ranked their faces.", "check_against_measurements": {"summary": "The barriers were compared with published measurements on 249 pairs, whatever face was measured and with a pair's two barriers related by its measured gap, and were 0.45 eV off for electrons and 0.53 for holes (root mean square), with the largest misses on wide gaps. Their differences between two substrates under one metal beat predicting none, though for electrons only narrowly without the gaps of over 5 eV, but those between two metals on one substrate didn't: they were 0.44 eV off against 0.38, though 70% of those measured at 0.2 eV or more had the right sign. The works were compared with those of 62 pairs, mostly from liquid drops on ceramics or glass and then raised by 28% (the median by which the solid metals' calculated surface energies exceed their liquids' measured surface tensions), and were 0.76 J/m² too high on average, most of all on nitrides, SiC and diamond, and their differences were worse than predicting none (1.04 against 0.54 J/m²). The dipole is unchecked. Where two metals' barriers were calculated to differ by 0.65 eV or more, the measured difference was typically a third of that, so a ranking of metals is the calculation's, and may not hold in real contacts. The 25 electron barriers that were calculated at 0.6 eV or less, with 1.5 eV or more for holes, were 0.5 eV too low on average. About a fifth of the library was added after this comparison: most of its magnets, ordered alloys and semimetals, every crystal of over 24 atoms, and those with Pr, Nd or a noble gas. Eleven electron barriers with those metals, seven of them Cr's, were then 0.77 eV off, or 0.43 without Cr on BN, which was 2.2 eV too low. Three more were stopped unfinished.", "properties": {"electron barrier": {"bar": "missed, with an error in a change of substrate of 0.63 eV, against a bar of 0.40 and 1.31 for predicting no change", "least_change_taken_as_resolved": "0.65 eV"}, "hole barrier": {"bar": "missed, with an error in a change of substrate of 0.80 eV, against a bar of 0.40 and 1.71 for predicting no change", "least_change_taken_as_resolved": "0.8 eV"}}, "failed": {"a barrier's change between two metals on one substrate": "an error of 0.44 eV, against a bar of 0.40 and 0.38 for predicting no change", "work of separation": "an error in a change of 1.04 J/m², against a bar of 0.45 and 0.54 for predicting no change"}}, "known_limit": "Against measurements of liquid metals on crystals with a gap, this method's works of separation did worse than predicting no change. They are those of ideal, clean faces, and can be many times the measured ones, above all on diamond, SiC and nitrides.", "no_result": "In the learned potential PET-MAD the two crystals' atoms mix at once, so the search found no abrupt interface.", "run_times": ["r²SCAN+rVV10 potentials and edges of a bulk crystal in our DFT code (16 atoms): 5 s on 16 vCPUs (AMD EPYC).", "HSE06 band edges of a bulk crystal in our DFT code (16 atoms): 10 s on 16 vCPUs (AMD EPYC)."]}